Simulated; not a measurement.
{"formula": "ScTaRh6", "space_group": "Fm-3m", "property": "electric field gradients and quadrupole couplings", "method": {"name": "r²SCAN", "program": "dft", "known_error": "In our tests on 74 crystals, 83 quadrupole couplings of various elements lay typically 10% from the measured ones, and within 25% four times in five, though small ones can be far off."}, "notes": ["The gradients are for atoms at rest. Vzz is the tensor's principal value of largest size.", "Spin–orbit coupling is left out, which can move the gradients at and beside Ta. In our tests it moved some heavy elements' by next to nothing, and Bi's in Bi₂Se₃ by over half."], "caution": "Some of these results are doubtful; see the notes after them.", "structure": {"cell": {"a": 7.753}, "sites": [["Sc", "4a", 0, 0, 0], ["Ta", "4b", 0.5, 0.5, 0.5], ["Rh", "24d", 0, 0.25, 0.25]], "relaxed_in": "r²SCAN", "starting_structure": "a guess, made by putting other elements into another crystal's structure, and relaxing or resizing it with learned potentials"}, "values": {"sites": {"Sc": {"Vzz_1e21_V_per_m2": 0.0}, "Ta": {"Vzz_1e21_V_per_m2": 0.0}, "Rh": {"Vzz_1e21_V_per_m2": 3.71, "asymmetry": 0.93, "Vzz_axis": "along ⟨110⟩ (towards a neighbouring Sc)"}}}, "ground_state": {"method": "r²SCAN", "program": "dft", "energy_above_hull_meV_per_atom": 0, "magnetic_order": "none"}, "notes_on_the_results": {"notes": ["By Löwdin's projections, Rh's d orbitals hold 8.25 electrons, and dxy + dx²−y² − (dxz + dyz)/2 − dz² is −0.13, with z along the axis of Vzz. These counts move charge from anions to cations, so they compare only between sites with like neighbours, and to about 0.03 electron. A positive imbalance makes Vzz more positive, but uneven p orbitals, which aren't counted, often outweigh it.", "Where the asymmetry is near 1, Vzz's sign and axis say little."]}, "run_times": {"this_property": ["r²SCAN single point with electric field gradients, 2 runs (8 atoms): 15 s (12×12×12 k-mesh) and 18 s (15×15×15 k-mesh) on 4 vCPUs (AMD EPYC).", "r²SCAN single point (8 atoms, 9×9×9 k-mesh): 11 s on 4 vCPUs (AMD EPYC).", "Together these used 2.9 vCPU-minutes."]}}